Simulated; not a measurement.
{"material": "Fm-3m HfO₂(110) on Cmc2₁ Ge₂ON₂(110)", "family": "junctions of semiconductors and insulators", "design": {"substrate": "Ge2ON2", "film": "HfO2 Fm-3m", "fit": 1}, "method": "One abrupt interface between two stoichiometric slabs in vacuum, at 0 K, with the film strained to the substrate. Indices are on the axes of each space group's standard setting. Each crystal was relaxed beforehand in r²SCAN+rVV10 in VASP. The learned potential PET-MAD ranked its faces and endings, and with D3 chose the arrangement, and but for magnetic metals and some other magnets set the film's thinning and inner displacements and each slab's far face, which DFT holds as they are. r²SCAN+rVV10 in our DFT code (PAW, 480 eV, dipole correction) relaxed up to 6 Å on each side of the interface, and the same atoms of each slab alone, for up to three pairs of endings. The values are those of the pair with the highest work of separation less the cost of its two cuts, which is the potential's less what the bare slabs gain in DFT. Band edges are those of the unstrained bulk crystals in HSE06, plus any spin–orbit shift from r²SCAN in VASP, lined up by the atoms' potentials in each slab's middle, and followed to the interface along any field there.", "check_against_measurements": {"summary": "The valence offsets were compared with published measurements on 103 pairs, whatever face was measured, and the conduction offsets on 40, many of them derived from measured gaps. They were 0.91 and 0.93 eV off (root mean square). Half of the valence offsets were within 0.38 eV, but 19 missed by over 1 eV, and the worst by 3.9 eV. Sorted afterwards, those with a face that is said to be made neutral by a partly filled plane, or with a warning of a field, did no better than predicting no change, and those with a gap of over 6 eV were about 1.2 eV off. The work and the dipole are unchecked. About a fifth of the library was added after this comparison: most of its magnets, ordered alloys and semimetals, every crystal of over 24 atoms, and those with Pr, Nd or a noble gas.", "properties": {"valence offset": {"bar": "missed, with a mean error in a change of 0.92 eV, against a bar of 0.35 and 1.76 for predicting no change", "least_change_taken_as_resolved": "0.95 eV"}, "conduction offset": {"bar": "missed, with a mean error in a change of 0.70 eV, against a bar of 0.35 and 1.42 for predicting no change", "least_change_taken_as_resolved": "0.95 eV"}}}, "known_limit": "Our DFT code often warns that a k-mesh, which is shifted off Γ, lacks the crystal's symmetry. For 107 bulk crystals with that warning, the HSE06 gaps were within 0.1 eV of VASP's. Its effect on the slabs is untested.", "warnings": ["Nothing tests how far the two crystals would react in time, or whether this interface could be grown. Other faces, endings or oxygen contents can give very different values."], "substrate": {"formula": "Ge2ON2", "space_group": "Cmc2_1", "lattice_lengths_A": [9.301, 5.747, 5.109], "face": "(110)", "cells_in_the_ending": 1, "outer_planes_before_relaxing": "GeN, O at 0.4 Å, GeN at 1.4 Å, GeN at 1.9 Å", "on_the_relaxed_bare_face": "each element's outermost atom lies at a depth of 0.0 Å for N, 0.4 Å for Ge and 0.4 Å for O", "hse06_gap_eV": 4.46, "r2scan_rvv10_gap_without_spin_orbit_coupling_eV": 3.38, "spin_orbit_coupling_included": true, "bare_ionisation_energy_eV": 7.93, "bare_electron_affinity_eV": 3.47}, "film": {"formula": "HfO2", "space_group": "Fm-3m", "lattice_lengths_A": [5.038, 5.038, 5.038], "face": "(110)", "cells_in_the_ending": 1, "outer_planes_before_relaxing": "HfO₂, HfO₂ at 1.8 Å", "on_the_relaxed_bare_face": "each element's outermost atom lies at a depth of 0.0 Å for O and 0.3 Å for Hf", "note": "The lattice lengths are the unstrained crystal's, and the bare levels the strained film's.", "hse06_gap_eV": 5.43, "r2scan_rvv10_gap_without_spin_orbit_coupling_eV": 4.29, "spin_orbit_coupling_included": true, "bare_ionisation_energy_eV": 6.6, "bare_electron_affinity_eV": 1.17}, "fit": "3 cells of HfO₂(110) on 2 of Ge₂ON₂(110), with [001] along [001], in 55.9 Å² and 179 atoms; the film is strained by +2.3% and +1.4% in the plane and −1.7% along its normal", "values": {"valence_offset_eV": -0.72, "conduction_offset_eV": 0.25, "work_of_separation_J_per_m2": 2.2, "shortest_distance_across_A": 1.78, "interface_dipole_eV": -2.05, "alignment": "straddling (type I), with the lower conduction edge in Ge₂ON₂ and the higher valence edge in Ge₂ON₂"}, "standard_errors": {}, "definitions": {"valence_offset_eV": "The film's valence edge less the substrate's.", "conduction_offset_eV": "The film's conduction edge less the substrate's.", "work_of_separation_J_per_m2": "The energy to part the interface into two relaxed slabs, with the film still strained.", "shortest_distance_across_A": "The shortest distance between an atom of the substrate and one of the film.", "interface_dipole_eV": "How far joining raises the film's levels against the substrate's, from where a common vacuum level puts them."}, "search": ["the learned potential PET-MAD, with D3's dispersion, relaxed 32 placings, and has a work of separation of 2.14 J/m² for this one", "Ge₂ON₂ ends, before relaxing and in one cell of its face, in GeN, O at 0.4 Å, GeN at 1.4 Å, GeN at 1.9 Å", "HfO₂ ends, before relaxing and in one cell of its face, in HfO₂, HfO₂ at 1.8 Å"], "other_endings": [], "bonding": "shortest distance across 1.78 Å (O–Ge, the film's atom first); contacts within 1.17 times their covalent radii and 0.7 Å of both atoms' shortest: O–Ge 3.6 per nm² at 1.78–1.79 Å, Hf–N 3.6 per nm² at 2.18–2.20 Å", "structure": {"cell_A": [[5.109, 0.0, 0.0], [0.0, 10.934, 0.0], [0.0, 0.0, 51.2]], "symbols": "N Ge O N Ge Ge N O Ge N N Ge O N Ge Ge N O Ge N N Ge O N Ge Ge N O Ge N N Ge O N Ge Ge N O Ge N N Ge O N Ge Ge N O Ge N N Ge O N Ge Ge N O Ge N N Ge O N Ge Ge N O Ge N N Ge O N Ge Ge N O Ge N Hf O O Hf O O Hf O O Hf O O Hf O O Hf O O Hf O O Hf O O Hf O O Hf O O Hf O O Hf O O Hf O O Hf O O Hf O O Hf O O Hf O O Hf O O Hf O O Hf O O Hf O O Hf O O Hf O O Hf O O Hf O O Hf O O Hf O O Hf O O Hf O O Hf O O Hf O O Hf O O Hf O O", "substrate_atoms": 80, "positions_from_the_learned_potential_A": [[0.73, 2.43, 6.84], [2.36, 2.77, 7.27], [3.08, 4.34, 7.28], [3.35, 1.56, 8.11], [0.05, 1.74, 8.34], [2.57, 5.45, 8.59], [0.78, 0.11, 8.85], [0.38, 2.78, 9.76], [0.02, 4.46, 10.1], [3.33, 4.81, 10.12], [0.78, 4.81, 11.73], [2.57, 5.13, 11.75], [3.02, 1.32, 12.16], [3.33, 4.02, 13.0], [0.02, 4.19, 13.27], [2.57, 2.42, 13.46], [0.78, 2.59, 13.73], [0.46, 5.3, 14.57], [0.02, 1.48, 14.98], [3.33, 1.81, 15.0], [0.78, 1.79, 16.62], [2.57, 2.11, 16.64], [3.02, 3.77, 17.05], [3.33, 1.0, 17.89], [0.02, 1.17, 18.16], [2.57, 4.87, 18.35], [0.78, 5.04, 18.62], [0.46, 2.27, 19.46], [0.02, 3.93, 19.87], [3.33, 4.25, 19.91], [0.76, 4.29, 21.51], [2.57, 4.58, 21.56], [2.88, 0.87, 21.74], [3.29, 3.48, 22.87], [5.11, 3.66, 23.05], [2.54, 1.79, 23.22], [0.76, 2.08, 23.48], [0.36, 4.73, 24.44], [5.05, 0.93, 24.65], [3.26, 0.9, 24.62], [0.73, 7.9, 6.84], [2.36, 8.23, 7.27], [3.08, 9.81, 7.28], [3.35, 7.02, 8.11], [0.05, 7.2, 8.34], [2.57, 10.91, 8.59], [0.78, 5.57, 8.85], [0.38, 8.25, 9.76], [0.02, 9.93, 10.1], [3.33, 10.27, 10.12], [0.78, 10.28, 11.73], [2.57, 10.6, 11.75], [3.02, 6.79, 12.16], [3.33, 9.49, 13.0], [0.02, 9.66, 13.27], [2.57, 7.89, 13.46], [0.78, 8.06, 13.73], [0.46, 10.76, 14.57], [0.02, 6.95, 14.98], [3.33, 7.27, 15.0], [0.78, 7.26, 16.62], [2.57, 7.58, 16.64], [3.02, 9.23, 17.05], [3.33, 6.47, 17.89], [0.02, 6.64, 18.16], [2.57, 10.34, 18.35], [0.78, 10.5, 18.62], [0.46, 7.74, 19.46], [0.02, 9.4, 19.87], [3.34, 9.72, 19.87], [0.8, 9.71, 21.47], [2.58, 10.1, 21.48], [3.0, 6.23, 21.94], [3.37, 9.01, 22.71], [0.05, 9.13, 23.03], [2.62, 7.41, 23.21], [0.83, 7.54, 23.51], [0.62, 10.29, 24.22], [5.11, 6.47, 24.74], [3.38, 6.98, 24.77], [2.16, 0.36, 44.04], [3.46, 9.47, 44.31], [1.06, 9.47, 44.36], [4.77, 9.47, 42.78], [0.8, 0.36, 42.54], [3.41, 7.65, 42.49], [2.62, 7.64, 40.55], [4.17, 9.47, 40.75], [1.65, 9.47, 40.58], [0.03, 9.47, 38.9], [1.3, 7.64, 38.9], [3.88, 0.36, 38.9], [2.59, 7.65, 37.15], [3.85, 9.47, 37.15], [1.32, 9.47, 37.15], [0.03, 9.47, 35.4], [1.3, 7.64, 35.4], [3.88, 7.64, 35.4], [2.59, 7.65, 33.65], [3.85, 9.47, 33.65], [1.32, 9.47, 33.65], [0.03, 9.47, 31.9], [1.3, 7.64, 31.9], [3.88, 7.64, 31.9], [2.58, 7.72, 30.16], [3.64, 9.48, 30.21], [1.12, 9.47, 30.08], [0.03, 9.52, 28.2], [1.43, 7.47, 28.47], [3.99, 7.78, 28.37], [2.64, 7.77, 26.68], [3.81, 9.49, 26.5], [1.37, 9.43, 26.74], [2.16, 4.0, 44.04], [3.46, 2.18, 44.31], [1.06, 2.18, 44.36], [4.77, 2.18, 42.78], [0.8, 4.0, 42.54], [3.41, 0.36, 42.49], [2.62, 0.35, 40.55], [4.17, 2.18, 40.75], [1.65, 2.18, 40.58], [0.03, 2.18, 38.9], [1.3, 0.36, 38.9], [3.88, 4.0, 38.9], [2.59, 0.36, 37.15], [3.85, 2.18, 37.15], [1.32, 2.18, 37.15], [0.03, 2.18, 35.4], [1.3, 0.36, 35.4], [3.88, 0.36, 35.4], [2.59, 0.36, 33.65], [3.85, 2.18, 33.65], [1.32, 2.18, 33.65], [0.03, 2.18, 31.9], [1.3, 0.36, 31.9], [3.88, 0.36, 31.9], [2.55, 0.29, 30.15], [3.67, 2.09, 30.13], [1.07, 2.45, 30.03], [4.96, 2.1, 28.32], [1.37, 0.51, 28.44], [3.91, 0.27, 28.34], [2.56, 0.24, 26.61], [3.35, 2.24, 26.88], [0.69, 1.29, 26.22], [2.16, 7.65, 44.04], [3.46, 5.83, 44.31], [1.06, 5.82, 44.36], [4.77, 5.82, 42.78], [0.8, 7.64, 42.54], [3.41, 4.01, 42.49], [2.62, 4.0, 40.55], [4.17, 5.83, 40.75], [1.65, 5.82, 40.58], [0.03, 5.82, 38.9], [1.3, 4.0, 38.9], [3.88, 7.64, 38.9], [2.59, 4.0, 37.15], [3.85, 5.82, 37.15], [1.32, 5.82, 37.15], [0.03, 5.82, 35.4], [1.3, 4.0, 35.4], [3.88, 4.0, 35.4], [2.59, 4.0, 33.65], [3.85, 5.82, 33.65], [1.32, 5.82, 33.65], [0.03, 5.82, 31.9], [1.3, 4.0, 31.9], [3.88, 4.0, 31.9], [2.58, 4.0, 30.25], [3.69, 5.91, 30.13], [1.09, 5.54, 30.05], [5.04, 5.92, 28.34], [0.96, 3.98, 27.71], [3.73, 3.98, 28.51], [2.61, 4.05, 26.74], [3.44, 5.79, 26.99], [0.83, 6.53, 26.31]], "relaxed_positions_A": [[0.73, 2.43, 6.84], [2.36, 2.77, 7.27], [3.08, 4.34, 7.28], [3.35, 1.56, 8.11], [0.05, 1.74, 8.34], [2.57, 5.45, 8.59], [0.78, 0.11, 8.85], [0.38, 2.78, 9.76], [0.02, 4.46, 10.1], [3.33, 4.81, 10.12], [0.78, 4.81, 11.73], [2.57, 5.13, 11.75], [3.02, 1.32, 12.16], [3.33, 4.02, 13.0], [0.02, 4.19, 13.27], [2.57, 2.42, 13.46], [0.78, 2.59, 13.73], [0.46, 5.3, 14.57], [0.02, 1.48, 14.98], [3.33, 1.81, 15.0], [0.78, 1.79, 16.62], [2.57, 2.11, 16.64], [3.02, 3.77, 17.05], [3.33, 1.0, 17.89], [0.02, 1.17, 18.16], [2.57, 4.87, 18.35], [0.78, 5.04, 18.62], [0.46, 2.27, 19.46], [0.02, 3.93, 19.87], [3.33, 4.25, 19.92], [0.76, 4.28, 21.52], [2.56, 4.57, 21.56], [2.89, 0.86, 21.76], [3.29, 3.47, 22.88], [5.1, 3.65, 23.05], [2.54, 1.78, 23.22], [0.75, 2.07, 23.49], [0.37, 4.71, 24.45], [5.05, 0.92, 24.65], [3.25, 0.91, 24.65], [0.73, 7.9, 6.84], [2.36, 8.23, 7.27], [3.08, 9.81, 7.28], [3.35, 7.02, 8.11], [0.05, 7.2, 8.34], [2.57, 10.91, 8.59], [0.78, 5.57, 8.85], [0.38, 8.25, 9.76], [0.02, 9.93, 10.1], [3.33, 10.27, 10.12], [0.78, 10.28, 11.73], [2.57, 10.6, 11.75], [3.02, 6.79, 12.16], [3.33, 9.49, 13.0], [0.02, 9.66, 13.27], [2.57, 7.89, 13.46], [0.78, 8.06, 13.73], [0.46, 10.76, 14.57], [0.02, 6.95, 14.98], [3.33, 7.27, 15.0], [0.78, 7.26, 16.62], [2.57, 7.58, 16.64], [3.02, 9.23, 17.05], [3.33, 6.47, 17.89], [0.02, 6.64, 18.16], [2.57, 10.34, 18.35], [0.78, 10.5, 18.62], [0.46, 7.74, 19.46], [0.02, 9.4, 19.87], [3.34, 9.71, 19.87], [0.8, 9.7, 21.48], [2.58, 10.08, 21.49], [3.02, 6.22, 21.96], [3.36, 9.0, 22.73], [0.05, 9.12, 23.04], [2.61, 7.39, 23.22], [0.82, 7.53, 23.53], [0.64, 10.29, 24.22], [5.1, 6.45, 24.75], [3.36, 6.94, 24.8], [2.18, 0.34, 44.03], [3.48, 9.46, 44.3], [1.08, 9.45, 44.36], [4.79, 9.45, 42.77], [0.82, 0.34, 42.54], [3.43, 7.63, 42.49], [2.63, 7.63, 40.54], [4.19, 9.46, 40.74], [1.67, 9.45, 40.57], [0.05, 9.45, 38.9], [1.31, 7.63, 38.9], [3.89, 0.34, 38.9], [2.6, 7.63, 37.15], [3.87, 9.45, 37.15], [1.34, 9.45, 37.15], [0.05, 9.45, 35.4], [1.31, 7.63, 35.4], [3.89, 7.63, 35.4], [2.6, 7.63, 33.64], [3.87, 9.45, 33.64], [1.34, 9.45, 33.64], [0.05, 9.45, 31.89], [1.31, 7.63, 31.89], [3.89, 7.63, 31.89], [2.59, 7.71, 30.15], [3.65, 9.47, 30.23], [1.13, 9.46, 30.08], [0.04, 9.49, 28.2], [1.41, 7.47, 28.48], [3.98, 7.76, 28.38], [2.64, 7.75, 26.69], [3.81, 9.48, 26.51], [1.37, 9.41, 26.74], [2.18, 3.99, 44.03], [3.48, 2.17, 44.3], [1.08, 2.16, 44.36], [4.79, 2.16, 42.77], [0.82, 3.98, 42.54], [3.43, 0.35, 42.49], [2.63, 0.34, 40.54], [4.19, 2.17, 40.74], [1.67, 2.16, 40.57], [0.05, 2.16, 38.9], [1.31, 0.34, 38.9], [3.89, 3.98, 38.9], [2.6, 0.34, 37.15], [3.87, 2.16, 37.15], [1.34, 2.16, 37.15], [0.05, 2.16, 35.4], [1.31, 0.34, 35.4], [3.89, 0.34, 35.4], [2.6, 0.34, 33.64], [3.87, 2.16, 33.64], [1.34, 2.16, 33.64], [0.05, 2.16, 31.89], [1.31, 0.34, 31.89], [3.89, 0.34, 31.89], [2.56, 0.28, 30.13], [3.66, 2.08, 30.13], [1.07, 2.42, 30.03], [4.96, 2.07, 28.3], [1.36, 0.48, 28.44], [3.91, 0.24, 28.36], [2.56, 0.22, 26.61], [3.33, 2.21, 26.93], [0.66, 1.27, 26.25], [2.18, 7.63, 44.03], [3.48, 5.81, 44.3], [1.08, 5.81, 44.36], [4.79, 5.81, 42.77], [0.82, 7.63, 42.54], [3.43, 3.99, 42.49], [2.63, 3.98, 40.54], [4.19, 5.81, 40.74], [1.67, 5.81, 40.57], [0.05, 5.81, 38.9], [1.31, 3.98, 38.9], [3.89, 7.63, 38.9], [2.6, 3.99, 37.15], [3.87, 5.81, 37.15], [1.34, 5.81, 37.15], [0.05, 5.81, 35.4], [1.31, 3.98, 35.4], [3.89, 3.98, 35.4], [2.6, 3.99, 33.64], [3.87, 5.81, 33.64], [1.34, 5.81, 33.64], [0.05, 5.81, 31.89], [1.31, 3.98, 31.89], [3.89, 3.98, 31.89], [2.59, 3.98, 30.23], [3.67, 5.89, 30.14], [1.08, 5.52, 30.05], [5.04, 5.9, 28.33], [0.99, 3.96, 27.72], [3.78, 3.96, 28.51], [2.62, 4.02, 26.74], [3.4, 5.79, 27.03], [0.78, 6.53, 26.34]], "largest_force_eV_per_A": 0.024}, "run_times": ["structure search with the learned potential PET-MAD and D3 (179 atoms): 517 s on 16 vCPUs (AMD EPYC).", "r²SCAN+rVV10 potentials and edges of a bulk crystal in our DFT code, 2 runs (3 to 10 atoms): 5 to 7 s each on 16 vCPUs (AMD EPYC, Intel Xeon).", "HSE06 band edges of a bulk crystal in our DFT code, 2 runs (3 to 10 atoms): 8 to 33 s each on 16 vCPUs (AMD EPYC, Intel Xeon).", "r²SCAN+rVV10 relaxation of a slab in our DFT code, 3 runs (80 to 179 atoms): 63 to 998 s each on 16 vCPUs (AMD EPYC, Intel Xeon).", "r²SCAN+rVV10 single point of a slab in our DFT code, 3 runs (80 to 179 atoms): 36 to 160 s each on 16 vCPUs (AMD EPYC, Intel Xeon)."]}